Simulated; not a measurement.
{"material": "P2₁/m In₆S₇(101) on F-43m AlP(110)", "family": "junctions of semiconductors and insulators", "design": {"substrate": "AlP", "film": "In6S7", "fit": 1}, "method": "One abrupt interface between two stoichiometric slabs in vacuum, at 0 K, with the film strained to the substrate. Indices are on the axes of each space group's standard setting. Each crystal was relaxed beforehand in r²SCAN+rVV10 in VASP. The learned potential PET-MAD ranked its faces and endings, and with D3 chose the arrangement, and but for magnetic metals and some other magnets set the film's thinning and inner displacements and each slab's far face, which DFT holds as they are. r²SCAN+rVV10 in our DFT code (PAW, 480 eV, dipole correction) relaxed up to 6 Å on each side of the interface, and the same atoms of each slab alone, for up to three pairs of endings. The values are those of the pair with the highest work of separation less the cost of its two cuts, which is the potential's less what the bare slabs gain in DFT. Band edges are those of the unstrained bulk crystals in HSE06, plus any spin–orbit shift from r²SCAN in VASP, lined up by the atoms' potentials in each slab's middle, and followed to the interface along any field there.", "check_against_measurements": {"summary": "The valence offsets were compared with published measurements on 103 pairs, whatever face was measured, and the conduction offsets on 40, many of them derived from measured gaps. They were 0.91 and 0.93 eV off (root mean square). Half of the valence offsets were within 0.38 eV, but 19 missed by over 1 eV, and the worst by 3.9 eV. Sorted afterwards, those with a face that is said to be made neutral by a partly filled plane, or with a warning of a field, did no better than predicting no change, and those with a gap of over 6 eV were about 1.2 eV off. The work and the dipole are unchecked. About a fifth of the library was added after this comparison: most of its magnets, ordered alloys and semimetals, every crystal of over 24 atoms, and those with Pr, Nd or a noble gas.", "properties": {"valence offset": {"bar": "missed, with a mean error in a change of 0.92 eV, against a bar of 0.35 and 1.76 for predicting no change", "least_change_taken_as_resolved": "0.95 eV"}, "conduction offset": {"bar": "missed, with a mean error in a change of 0.70 eV, against a bar of 0.35 and 1.42 for predicting no change", "least_change_taken_as_resolved": "0.95 eV"}}}, "known_limit": "Our DFT code often warns that a k-mesh, which is shifted off Γ, lacks the crystal's symmetry. For 107 bulk crystals with that warning, the HSE06 gaps were within 0.1 eV of VASP's. Its effect on the slabs is untested.", "warnings": ["Only those faces of In₆S₇ that have small cells were tried, so it may have one of lower energy.", "Nothing tests how far the two crystals would react in time, or whether this interface could be grown. Other faces, endings or oxygen contents can give very different values."], "caution": "Some of these results are doubtful; see the notes after them.", "substrate": {"formula": "AlP", "space_group": "F-43m", "lattice_lengths_A": [5.464, 5.464, 5.464], "face": "(110)", "cells_in_the_ending": 1, "outer_planes_before_relaxing": "AlP, AlP at 1.9 Å", "on_the_relaxed_bare_face": "each element's outermost atom lies at a depth of 0.0 Å for P and 0.6 Å for Al", "hse06_gap_eV": 2.27, "r2scan_rvv10_gap_without_spin_orbit_coupling_eV": 1.86, "spin_orbit_coupling_included": false, "bare_ionisation_energy_eV": 6.29, "bare_electron_affinity_eV": 4.02}, "film": {"formula": "In6S7", "space_group": "P2_1/m", "lattice_lengths_A": [9.13, 3.886, 17.212], "face": "(101)", "cells_in_the_ending": 1, "outer_planes_before_relaxing": "InS, S₂ at 1.0 Å, In₂ at 1.4 Å, In at 1.8 Å (the cut goes through a plane of In₂S₂, and leaves it partly filled, with InS)", "on_the_relaxed_bare_face": "each element's outermost atom lies at a depth of 0.0 Å for S and 0.6 Å for In", "note": "The lattice lengths are the unstrained crystal's, and the bare levels the strained film's.", "hse06_gap_eV": 0.71, "r2scan_rvv10_gap_without_spin_orbit_coupling_eV": 0.34, "spin_orbit_coupling_included": true, "bare_ionisation_energy_eV": 5.26, "bare_electron_affinity_eV": 4.55}, "fit": "1 cell of In₆S₇(101) on 4 of AlP(110), with [010] along [1-10], in 84.4 Å² and 184 atoms; the film is strained by +3.7% and −0.6% in the plane and −1.6% along its normal", "values": {"valence_offset_eV": 0.82, "conduction_offset_eV": -0.74, "work_of_separation_J_per_m2": 0.83, "shortest_distance_across_A": 2.29, "interface_dipole_eV": -0.21, "alignment": "straddling (type I), with the lower conduction edge in In₆S₇ and the higher valence edge in In₆S₇"}, "standard_errors": {}, "definitions": {"valence_offset_eV": "The film's valence edge less the substrate's.", "conduction_offset_eV": "The film's conduction edge less the substrate's.", "work_of_separation_J_per_m2": "The energy to part the interface into two relaxed slabs, with the film still strained.", "shortest_distance_across_A": "The shortest distance between an atom of the substrate and one of the film.", "interface_dipole_eV": "How far joining raises the film's levels against the substrate's, from where a common vacuum level puts them."}, "search": ["the learned potential PET-MAD, with D3's dispersion, relaxed 32 placings, and has a work of separation of 0.79 J/m² for this one", "AlP ends, before relaxing and in one cell of its face, in AlP, AlP at 1.9 Å", "In₆S₇ ends, before relaxing and in one cell of its face, in InS, S₂ at 1.0 Å, In₂ at 1.4 Å, In at 1.8 Å (the cut goes through a plane of In₂S₂, and leaves it partly filled, with InS)"], "other_endings": [], "bonding": "shortest distance across 2.29 Å (S–Al, the film's atom first); contacts within 1.17 times their covalent radii and 0.7 Å of both atoms' shortest: S–Al 3.6 per nm² at 2.29–2.34 Å, In–P 2.4 per nm² at 2.49–2.54 Å", "structure": {"cell_A": [[3.863, 0.0, 0.0], [0.0, 21.854, 0.0], [0.0, 0.0, 61.44]], "symbols": "Al P Al P Al P Al P Al P Al P Al P Al P Al P Al P Al P Al P Al P Al P Al P Al P Al P Al P Al P Al P Al P Al P Al P Al P Al P Al P Al P Al P Al P Al P Al P Al P Al P Al P Al P Al P Al P Al P Al P Al P In S S S In In In S S In In S S S S In In S S In In In S S S In In S S S In In In S S In In S S S S In In S S In In In S S S In In S S S In In In S S In In S S S S In In S S In In In S S S In In S S S In In In S S In In S S S S In In S S In In In S S S In", "substrate_atoms": 80, "positions_from_the_learned_potential_A": [[1.93, 2.33, 7.47], [3.86, 1.22, 6.86], [3.86, 0.0, 8.88], [1.93, 4.1, 8.98], [1.93, 2.72, 10.92], [0.0, 1.34, 10.88], [0.0, 0.0, 12.82], [1.93, 4.1, 12.82], [1.93, 2.73, 14.76], [0.0, 1.37, 14.76], [0.0, 0.0, 16.69], [1.93, 4.1, 16.69], [1.93, 2.73, 18.62], [0.0, 1.37, 18.62], [0.0, 21.83, 20.52], [1.92, 4.06, 20.55], [1.92, 2.72, 22.54], [3.86, 1.36, 22.42], [0.03, 21.51, 23.99], [1.88, 3.87, 24.55], [1.93, 7.79, 7.47], [3.86, 6.69, 6.86], [3.86, 5.47, 8.88], [1.93, 9.56, 8.98], [1.93, 8.18, 10.92], [0.0, 6.81, 10.88], [0.0, 5.46, 12.82], [1.93, 9.56, 12.82], [1.93, 8.2, 14.76], [0.0, 6.83, 14.76], [0.0, 5.46, 16.69], [1.93, 9.56, 16.69], [1.93, 8.2, 18.62], [0.0, 6.83, 18.62], [3.85, 5.41, 20.51], [1.93, 9.57, 20.54], [1.89, 8.07, 22.35], [3.82, 6.74, 22.46], [3.82, 5.14, 24.26], [1.85, 9.52, 24.23], [1.93, 13.25, 7.47], [3.86, 12.15, 6.86], [3.86, 10.93, 8.88], [1.93, 15.03, 8.98], [1.93, 13.64, 10.92], [0.0, 12.27, 10.88], [0.0, 10.93, 12.82], [1.93, 15.02, 12.82], [1.93, 13.66, 14.76], [0.0, 12.29, 14.76], [0.0, 10.93, 16.69], [1.93, 15.02, 16.69], [1.93, 13.66, 18.62], [0.0, 12.29, 18.62], [0.0, 10.93, 20.54], [1.94, 15.07, 20.53], [1.97, 13.74, 22.45], [0.02, 12.35, 22.47], [3.77, 10.85, 24.25], [2.01, 15.11, 24.36], [1.93, 18.72, 7.47], [3.86, 17.61, 6.86], [3.86, 16.39, 8.88], [1.93, 20.49, 8.98], [1.93, 19.11, 10.92], [0.0, 17.73, 10.88], [0.0, 16.39, 12.82], [1.93, 20.49, 12.82], [1.93, 19.12, 14.76], [0.0, 17.76, 14.76], [0.0, 16.39, 16.69], [1.93, 20.49, 16.69], [1.93, 19.12, 18.62], [0.0, 17.76, 18.62], [0.01, 16.45, 20.6], [1.94, 20.45, 20.56], [1.95, 19.2, 22.61], [0.02, 17.81, 22.58], [0.1, 16.52, 24.57], [1.96, 20.43, 24.63], [3.41, 0.33, 53.92], [1.49, 1.78, 54.58], [2.75, 8.21, 54.37], [3.34, 17.15, 53.59], [3.35, 19.56, 53.05], [0.81, 7.16, 53.33], [1.39, 11.04, 52.96], [3.58, 4.85, 52.76], [1.4, 14.08, 52.21], [1.5, 3.08, 52.26], [1.41, 16.69, 51.9], [1.42, 19.44, 51.41], [3.41, 1.47, 51.53], [1.3, 7.49, 50.87], [3.3, 11.05, 50.65], [3.32, 13.78, 50.51], [3.25, 5.91, 50.27], [3.33, 16.4, 50.06], [1.57, 3.96, 49.72], [3.34, 19.92, 49.14], [3.31, 2.06, 49.04], [1.38, 10.9, 48.9], [1.38, 13.45, 48.7], [1.38, 0.33, 48.54], [3.32, 6.73, 47.77], [1.38, 8.38, 47.68], [3.31, 16.53, 47.47], [1.38, 18.17, 47.38], [3.31, 2.72, 46.62], [3.31, 11.45, 46.45], [3.31, 14.0, 46.26], [1.38, 0.99, 46.11], [1.38, 4.9, 45.78], [3.31, 20.96, 45.46], [1.38, 8.52, 45.06], [1.38, 19.05, 44.94], [1.38, 11.18, 44.67], [1.38, 13.82, 44.54], [3.31, 17.47, 44.28], [1.38, 1.74, 43.7], [3.31, 5.4, 43.44], [3.31, 8.04, 43.31], [3.31, 0.17, 43.04], [3.31, 10.7, 42.91], [1.38, 20.1, 42.52], [3.31, 14.31, 42.19], [3.31, 18.22, 41.87], [1.38, 5.21, 41.73], [1.38, 7.76, 41.52], [1.38, 16.49, 41.36], [3.32, 1.04, 40.59], [1.38, 2.68, 40.5], [3.31, 10.83, 40.3], [1.38, 12.48, 40.2], [3.31, 18.88, 39.44], [3.31, 5.76, 39.27], [3.31, 8.31, 39.08], [1.38, 17.15, 38.94], [1.38, 21.06, 38.61], [3.31, 15.27, 38.28], [1.38, 2.83, 37.88], [1.38, 13.36, 37.76], [1.38, 5.49, 37.49], [1.38, 8.13, 37.36], [3.31, 11.77, 37.1], [1.38, 17.91, 36.52], [3.31, 21.56, 36.26], [3.31, 2.34, 36.13], [3.31, 16.33, 35.86], [3.31, 5.0, 35.74], [1.38, 14.41, 35.34], [3.31, 8.62, 35.02], [3.31, 12.53, 34.69], [1.38, 21.37, 34.55], [1.38, 2.07, 34.35], [1.38, 10.8, 34.18], [3.32, 17.2, 33.42], [1.38, 18.85, 33.33], [3.31, 5.14, 33.12], [1.38, 6.79, 33.03], [3.31, 13.19, 32.27], [3.31, 0.06, 32.09], [3.31, 2.62, 31.9], [1.38, 11.46, 31.76], [1.38, 15.34, 31.88], [3.56, 9.57, 31.18], [1.36, 19.05, 30.67], [1.19, 7.4, 30.5], [1.36, 21.68, 30.22], [1.38, 2.46, 30.14], [3.14, 5.97, 29.88], [1.55, 12.31, 29.36], [3.09, 16.25, 29.55], [3.31, 18.76, 28.97], [3.47, 10.68, 28.85], [3.28, 21.21, 28.46], [1.57, 9.0, 28.27], [3.23, 3.59, 27.95], [1.89, 7.89, 26.11], [1.13, 15.71, 27.99], [0.48, 17.66, 26.56], [3.81, 6.37, 26.24], [3.66, 11.93, 26.28], [1.74, 13.6, 26.4]], "relaxed_positions_A": [[1.93, 2.33, 7.47], [3.86, 1.22, 6.86], [3.86, 0.0, 8.88], [1.93, 4.1, 8.98], [1.93, 2.72, 10.92], [0.0, 1.34, 10.88], [0.0, 0.0, 12.82], [1.93, 4.1, 12.82], [1.93, 2.73, 14.76], [0.0, 1.37, 14.76], [0.0, 0.0, 16.69], [1.93, 4.1, 16.69], [1.93, 2.73, 18.62], [0.0, 1.37, 18.62], [0.0, 21.83, 20.52], [1.92, 4.06, 20.56], [1.92, 2.71, 22.55], [3.85, 1.36, 22.43], [0.03, 21.53, 24.02], [1.88, 3.86, 24.56], [1.93, 7.79, 7.47], [3.86, 6.69, 6.86], [3.86, 5.47, 8.88], [1.93, 9.56, 8.98], [1.93, 8.18, 10.92], [0.0, 6.81, 10.88], [0.0, 5.46, 12.82], [1.93, 9.56, 12.82], [1.93, 8.2, 14.76], [0.0, 6.83, 14.76], [0.0, 5.46, 16.69], [1.93, 9.56, 16.69], [1.93, 8.2, 18.62], [0.0, 6.83, 18.62], [3.85, 5.41, 20.52], [1.93, 9.57, 20.54], [1.89, 8.07, 22.36], [3.82, 6.74, 22.48], [3.81, 5.13, 24.27], [1.84, 9.52, 24.25], [1.93, 13.25, 7.47], [3.86, 12.15, 6.86], [3.86, 10.93, 8.88], [1.93, 15.03, 8.98], [1.93, 13.64, 10.92], [0.0, 12.27, 10.88], [0.0, 10.93, 12.82], [1.93, 15.02, 12.82], [1.93, 13.66, 14.76], [0.0, 12.29, 14.76], [0.0, 10.93, 16.69], [1.93, 15.02, 16.69], [1.93, 13.66, 18.62], [0.0, 12.29, 18.62], [0.0, 10.94, 20.55], [1.94, 15.07, 20.53], [1.96, 13.74, 22.46], [0.02, 12.35, 22.48], [3.77, 10.86, 24.28], [2.03, 15.13, 24.36], [1.93, 18.72, 7.47], [3.86, 17.61, 6.86], [3.86, 16.39, 8.88], [1.93, 20.49, 8.98], [1.93, 19.11, 10.92], [0.0, 17.73, 10.88], [0.0, 16.39, 12.82], [1.93, 20.49, 12.82], [1.93, 19.12, 14.76], [0.0, 17.76, 14.76], [0.0, 16.39, 16.69], [1.93, 20.49, 16.69], [1.93, 19.12, 18.62], [0.0, 17.76, 18.62], [0.01, 16.45, 20.61], [1.93, 20.46, 20.57], [1.95, 19.21, 22.62], [0.02, 17.82, 22.58], [0.11, 16.55, 24.58], [1.96, 20.43, 24.65], [3.42, 0.33, 53.95], [1.49, 1.78, 54.61], [2.75, 8.2, 54.4], [3.34, 17.15, 53.62], [3.36, 19.56, 53.08], [0.82, 7.16, 53.36], [1.39, 11.04, 52.99], [3.58, 4.85, 52.79], [1.4, 14.08, 52.24], [1.51, 3.08, 52.29], [1.41, 16.69, 51.93], [1.42, 19.44, 51.44], [3.42, 1.47, 51.56], [1.3, 7.49, 50.9], [3.31, 11.05, 50.68], [3.33, 13.77, 50.54], [3.26, 5.91, 50.3], [3.34, 16.39, 50.09], [1.58, 3.96, 49.75], [3.35, 19.92, 49.17], [3.32, 2.06, 49.07], [1.38, 10.9, 48.93], [1.39, 13.45, 48.73], [1.39, 0.33, 48.57], [3.32, 6.73, 47.8], [1.39, 8.38, 47.71], [3.32, 16.53, 47.5], [1.39, 18.17, 47.41], [3.32, 2.72, 46.65], [3.32, 11.45, 46.48], [3.32, 14.0, 46.29], [1.39, 0.99, 46.14], [1.38, 4.9, 45.81], [3.32, 20.96, 45.49], [1.39, 8.52, 45.09], [1.39, 19.05, 44.97], [1.39, 11.18, 44.7], [1.39, 13.82, 44.57], [3.32, 17.47, 44.31], [1.38, 1.74, 43.73], [3.32, 5.4, 43.47], [3.32, 8.04, 43.34], [3.32, 0.16, 43.07], [3.32, 10.7, 42.94], [1.39, 20.1, 42.55], [3.32, 14.31, 42.22], [3.32, 18.22, 41.9], [1.38, 5.21, 41.76], [1.39, 7.76, 41.55], [1.39, 16.49, 41.39], [3.32, 1.04, 40.62], [1.39, 2.68, 40.53], [3.32, 10.83, 40.33], [1.39, 12.48, 40.23], [3.32, 18.88, 39.47], [3.32, 5.76, 39.3], [3.32, 8.31, 39.11], [1.39, 17.15, 38.97], [1.38, 21.06, 38.64], [3.32, 15.27, 38.31], [1.39, 2.83, 37.91], [1.39, 13.35, 37.79], [1.39, 5.49, 37.52], [1.39, 8.12, 37.39], [3.32, 11.77, 37.13], [1.38, 17.91, 36.55], [3.32, 21.56, 36.29], [3.32, 2.34, 36.16], [3.32, 16.33, 35.89], [3.32, 5.0, 35.77], [1.39, 14.41, 35.37], [3.32, 8.62, 35.05], [3.32, 12.53, 34.72], [1.38, 21.37, 34.58], [1.39, 2.07, 34.38], [1.39, 10.8, 34.21], [3.32, 17.2, 33.45], [1.39, 18.85, 33.36], [3.32, 5.14, 33.15], [1.39, 6.78, 33.06], [3.32, 13.19, 32.3], [3.32, 0.06, 32.12], [3.32, 2.62, 31.93], [1.39, 11.46, 31.79], [1.4, 15.36, 31.9], [3.57, 9.56, 31.2], [1.36, 19.06, 30.7], [1.19, 7.39, 30.52], [1.37, 21.69, 30.24], [1.39, 2.46, 30.17], [3.13, 5.96, 29.9], [1.55, 12.3, 29.4], [3.11, 16.25, 29.56], [3.32, 18.77, 28.99], [3.48, 10.67, 28.87], [3.29, 21.21, 28.49], [1.57, 9.0, 28.29], [3.25, 3.62, 28.01], [1.87, 7.88, 26.13], [1.16, 15.69, 28.02], [0.49, 17.65, 26.59], [3.8, 6.36, 26.27], [3.65, 11.92, 26.31], [1.72, 13.61, 26.37]], "largest_force_eV_per_A": 0.079}, "notes_on_the_results": {"warnings": ["In₆S₇'s bare levels, and so the dipole, are those of its partly filled plane, and may be far from a real surface's. So may the line-up, where the crystals hardly bond.", "The joined cell has rearranged, moving an atom of In in In₆S₇ by 2.3 Å, and another search could end elsewhere."]}, "run_times": ["structure search with the learned potential PET-MAD and D3 (184 atoms): 532 s on 16 vCPUs (AMD EPYC).", "r²SCAN+rVV10 potentials and edges of a bulk crystal in our DFT code, 2 runs (2 to 26 atoms): 12 to 20 s each on 16 vCPUs (AMD EPYC).", "HSE06 band edges of a bulk crystal in our DFT code (2 atoms): 4 s on 16 vCPUs (AMD EPYC).", "HSE06 band edges of a bulk crystal in our DFT code (26 atoms): 10 s on 60 vCPUs (AMD EPYC).", "r²SCAN+rVV10 relaxation of a slab in our DFT code, 3 runs (80 to 184 atoms): 55 to 560 s each on 16 vCPUs (Intel Xeon).", "r²SCAN+rVV10 single point of a slab in our DFT code, 3 runs (80 to 184 atoms): 45 to 356 s each on 16 vCPUs (Intel Xeon)."]}